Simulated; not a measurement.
{"material": "P-3m1 HfS₂(0001) on Fdd2 Ba₃P₄(010)", "family": "junctions of semiconductors and insulators", "design": {"substrate": "Ba3P4", "film": "HfS2", "fit": 1}, "method": "One abrupt interface between two stoichiometric slabs in vacuum, at 0 K, with the film strained to the substrate. Indices are on the axes of each space group's standard setting. Each crystal was relaxed beforehand in r²SCAN+rVV10 in VASP. The learned potential PET-MAD ranked its faces and endings, and with D3 chose the arrangement, and but for magnetic metals and some other magnets set the film's thinning and inner displacements and each slab's far face, which DFT holds as they are. r²SCAN+rVV10 in our DFT code (PAW, 480 eV, dipole correction) relaxed up to 6 Å on each side of the interface, and the same atoms of each slab alone, for up to three pairs of endings. The values are those of the pair with the highest work of separation less the cost of its two cuts, which is the potential's less what the bare slabs gain in DFT. Band edges are those of the unstrained bulk crystals in HSE06, plus any spin–orbit shift from r²SCAN in VASP, lined up by the atoms' potentials in each slab's middle, and followed to the interface along any field there.", "check_against_measurements": {"summary": "The valence offsets were compared with published measurements on 103 pairs, whatever face was measured, and the conduction offsets on 40, many of them derived from measured gaps. They were 0.91 and 0.93 eV off (root mean square). Half of the valence offsets were within 0.38 eV, but 19 missed by over 1 eV, and the worst by 3.9 eV. Sorted afterwards, those with a face that is said to be made neutral by a partly filled plane, or with a warning of a field, did no better than predicting no change, and those with a gap of over 6 eV were about 1.2 eV off. The work and the dipole are unchecked. About a fifth of the library was added after this comparison: most of its magnets, ordered alloys and semimetals, every crystal of over 24 atoms, and those with Pr, Nd or a noble gas.", "properties": {"valence offset": {"bar": "missed, with a mean error in a change of 0.92 eV, against a bar of 0.35 and 1.76 for predicting no change", "least_change_taken_as_resolved": "0.95 eV"}, "conduction offset": {"bar": "missed, with a mean error in a change of 0.70 eV, against a bar of 0.35 and 1.42 for predicting no change", "least_change_taken_as_resolved": "0.95 eV"}}}, "known_limit": "Our DFT code often warns that a k-mesh, which is shifted off Γ, lacks the crystal's symmetry. For 107 bulk crystals with that warning, the HSE06 gaps were within 0.1 eV of VASP's. Its effect on the slabs is untested.", "warnings": ["Nothing tests how far the two crystals would react in time, or whether this interface could be grown. Other faces, endings or oxygen contents can give very different values."], "caution": "Some of these results are doubtful; see the notes after them.", "substrate": {"formula": "Ba3P4", "space_group": "Fdd2", "lattice_lengths_A": [14.824, 18.217, 6.184], "face": "(010)", "cells_in_the_ending": 1, "outer_planes_before_relaxing": "BaP, BaP₂ at 1.5 Å, BaP at 2.9 Å", "on_the_relaxed_bare_face": "each element's outermost atom lies at a depth of 0.0 Å for Ba and 0.1 Å for P", "hse06_gap_eV": 1.07, "r2scan_rvv10_gap_without_spin_orbit_coupling_eV": 0.64, "spin_orbit_coupling_included": true, "bare_ionisation_energy_eV": 3.36, "bare_electron_affinity_eV": 2.29}, "film": {"formula": "HfS2", "space_group": "P-3m1", "lattice_lengths_A": [3.63, 3.63, 5.885], "face": "(0001)", "cells_in_the_ending": 1, "outer_planes_before_relaxing": "S, Hf at 1.4 Å, S at 2.9 Å", "on_the_relaxed_bare_face": "each element's outermost atom lies at a depth of 0.0 Å for S and 1.4 Å for Hf", "note": "The lattice lengths are the unstrained crystal's, and the bare levels the strained film's.", "hse06_gap_eV": 1.85, "r2scan_rvv10_gap_without_spin_orbit_coupling_eV": 1.33, "spin_orbit_coupling_included": true, "bare_ionisation_energy_eV": 6.84, "bare_electron_affinity_eV": 4.99}, "fit": "8 cells of HfS₂(0001) on 2 of Ba₃P₄(010), with [1-100] along [001], in 91.7 Å² and 166 atoms; the film is strained by +2.1% and −1.6% in the plane and +0.2% along its normal", "values": {"valence_offset_eV": -1.28, "conduction_offset_eV": -0.5, "work_of_separation_J_per_m2": 0.59, "shortest_distance_across_A": 3.07, "interface_dipole_eV": 2.2, "alignment": "staggered (type II), with the lower conduction edge in HfS₂ and the higher valence edge in Ba₃P₄"}, "standard_errors": {}, "definitions": {"valence_offset_eV": "The film's valence edge less the substrate's.", "conduction_offset_eV": "The film's conduction edge less the substrate's.", "work_of_separation_J_per_m2": "The energy to part the interface into two relaxed slabs, with the film still strained.", "shortest_distance_across_A": "The shortest distance between an atom of the substrate and one of the film.", "interface_dipole_eV": "How far joining raises the film's levels against the substrate's, from where a common vacuum level puts them."}, "search": ["the learned potential PET-MAD, with D3's dispersion, relaxed 32 placings, and has a work of separation of 0.71 J/m² for this one", "Ba₃P₄ ends, before relaxing and in one cell of its face, in BaP, BaP₂ at 1.5 Å, BaP at 2.9 Å", "HfS₂ ends, before relaxing and in one cell of its face, in S, Hf at 1.4 Å, S at 2.9 Å"], "other_endings": [], "bonding": "shortest distance across 3.07 Å (S–Ba, the film's atom first); contacts within 1.17 times their covalent radii and 0.7 Å of both atoms' shortest: S–Ba 9.8 per nm² at 3.07–3.51 Å", "structure": {"cell_A": [[6.184, 0.0, 0.0], [0.0, 14.824, 0.0], [0.0, 0.0, 57.6]], "symbols": "Ba P P Ba P P Ba Ba P P Ba P P Ba Ba P P Ba P P Ba Ba P P Ba P P Ba Ba P P Ba P P Ba Ba P P Ba P P Ba Ba P P Ba P P Ba Ba P P Ba P P Ba Ba P P Ba P P Ba Ba P P Ba P P Ba S Hf S S Hf S S Hf S S Hf S S Hf S S Hf S S Hf S S Hf S S Hf S S Hf S S Hf S S Hf S S Hf S S Hf S S Hf S S Hf S S Hf S S Hf S S Hf S S Hf S S Hf S S Hf S S Hf S S Hf S S Hf S S Hf S S Hf S S Hf S S Hf S S Hf S S Hf S S Hf S", "substrate_atoms": 70, "positions_from_the_learned_potential_A": [[1.75, 3.88, 6.7], [4.83, 5.07, 6.76], [6.15, 6.25, 8.09], [0.04, 14.69, 8.33], [3.07, 1.13, 8.04], [1.71, 2.29, 9.44], [4.76, 3.57, 9.64], [0.05, 7.35, 11.19], [3.23, 5.96, 11.3], [4.6, 4.86, 12.65], [1.55, 3.71, 12.7], [4.6, 2.55, 12.76], [3.22, 1.43, 14.1], [0.05, 0.08, 14.18], [4.69, 3.78, 15.78], [1.68, 5.14, 15.86], [3.05, 6.26, 17.2], [3.1, 0.0, 17.26], [6.15, 1.15, 17.31], [4.77, 2.27, 18.65], [1.6, 3.63, 18.73], [3.15, 7.33, 20.33], [0.13, 5.98, 20.42], [1.51, 4.86, 21.75], [4.64, 3.71, 21.81], [1.51, 2.55, 21.87], [0.13, 1.44, 23.19], [3.14, 0.07, 23.35], [1.57, 3.82, 24.9], [4.65, 5.2, 25.23], [6.17, 6.14, 26.55], [6.15, 14.55, 26.91], [3.02, 1.05, 26.4], [1.65, 2.21, 27.57], [4.71, 3.34, 27.97], [4.85, 11.29, 6.7], [1.73, 12.48, 6.76], [3.05, 13.66, 8.09], [3.13, 7.27, 8.33], [6.16, 8.54, 8.04], [4.8, 9.7, 9.44], [1.67, 10.98, 9.64], [3.15, 14.76, 11.19], [0.14, 13.37, 11.3], [1.51, 12.27, 12.65], [4.64, 11.12, 12.7], [1.51, 9.96, 12.76], [0.13, 8.85, 14.1], [3.15, 7.49, 14.18], [1.6, 11.2, 15.78], [4.77, 12.55, 15.86], [6.15, 13.67, 17.2], [0.0, 7.41, 17.26], [3.05, 8.57, 17.31], [1.68, 9.68, 18.65], [4.69, 11.04, 18.73], [0.05, 14.75, 20.33], [3.22, 13.39, 20.42], [4.6, 12.27, 21.75], [1.55, 11.12, 21.81], [4.6, 9.96, 21.87], [3.25, 8.85, 23.19], [0.08, 7.45, 23.46], [4.7, 11.23, 24.83], [1.62, 12.49, 25.05], [3.02, 13.61, 26.36], [3.22, 7.08, 27.53], [0.22, 8.36, 26.6], [4.99, 9.68, 27.49], [2.0, 10.88, 27.93], [1.46, 1.52, 50.9], [2.48, 14.48, 49.47], [0.4, 14.49, 48.04], [1.41, 1.52, 45.03], [2.42, 14.49, 43.6], [0.34, 14.49, 42.17], [1.41, 1.52, 39.14], [2.42, 14.49, 37.71], [0.34, 14.49, 36.27], [1.37, 1.49, 33.29], [2.37, 14.48, 31.85], [0.27, 14.46, 30.38], [1.46, 5.22, 50.9], [2.48, 3.36, 49.47], [0.4, 3.37, 48.04], [1.41, 5.22, 45.03], [2.42, 3.37, 43.6], [0.34, 3.37, 42.17], [1.41, 5.22, 39.14], [2.42, 3.37, 37.71], [0.34, 3.37, 36.27], [1.37, 5.21, 33.31], [2.39, 3.34, 31.92], [0.32, 3.37, 30.47], [4.56, 3.37, 50.9], [5.57, 1.51, 49.47], [3.49, 1.51, 48.04], [4.5, 3.37, 45.03], [5.51, 1.52, 43.6], [3.44, 1.52, 42.17], [4.5, 3.37, 39.14], [5.51, 1.52, 37.71], [3.44, 1.52, 36.27], [4.46, 3.37, 33.31], [5.45, 1.5, 31.91], [3.39, 1.52, 30.42], [1.46, 8.93, 50.9], [2.48, 7.07, 49.47], [0.4, 7.07, 48.04], [1.41, 8.93, 45.03], [2.42, 7.08, 43.6], [0.34, 7.08, 42.17], [1.41, 8.93, 39.14], [2.42, 7.08, 37.71], [0.34, 7.08, 36.27], [1.33, 8.9, 33.35], [2.33, 7.08, 31.91], [0.27, 7.08, 30.42], [4.56, 7.07, 50.9], [5.57, 5.22, 49.47], [3.49, 5.22, 48.04], [4.5, 7.08, 45.03], [5.51, 5.22, 43.6], [3.44, 5.22, 42.17], [4.5, 7.08, 39.14], [5.51, 5.22, 37.71], [3.44, 5.22, 36.27], [4.42, 7.05, 33.32], [5.48, 5.24, 31.91], [3.38, 5.22, 30.37], [1.46, 12.63, 50.9], [2.48, 10.77, 49.47], [0.4, 10.78, 48.04], [1.41, 12.64, 45.03], [2.42, 10.78, 43.6], [0.34, 10.78, 42.17], [1.41, 12.64, 39.14], [2.42, 10.78, 37.71], [0.34, 10.78, 36.27], [1.34, 12.66, 33.31], [2.34, 10.77, 31.98], [0.26, 10.76, 30.49], [4.56, 10.78, 50.9], [5.57, 8.92, 49.47], [3.49, 8.93, 48.04], [4.5, 10.78, 45.03], [5.51, 8.93, 43.6], [3.44, 8.93, 42.17], [4.5, 10.78, 39.14], [5.51, 8.93, 37.71], [3.44, 8.93, 36.27], [4.44, 10.77, 33.33], [5.44, 8.89, 31.93], [3.33, 8.93, 30.44], [4.56, 14.49, 50.9], [5.57, 12.63, 49.47], [3.49, 12.63, 48.04], [4.5, 14.49, 45.03], [5.51, 12.64, 43.6], [3.44, 12.64, 42.17], [4.5, 14.49, 39.14], [5.51, 12.64, 37.71], [3.44, 12.64, 36.27], [4.43, 14.48, 33.29], [5.44, 12.63, 31.9], [3.36, 12.58, 30.41]], "relaxed_positions_A": [[1.75, 3.88, 6.7], [4.83, 5.07, 6.76], [6.15, 6.25, 8.09], [0.04, 14.69, 8.33], [3.07, 1.13, 8.04], [1.71, 2.29, 9.44], [4.76, 3.57, 9.64], [0.05, 7.35, 11.19], [3.23, 5.96, 11.3], [4.6, 4.86, 12.65], [1.55, 3.71, 12.7], [4.6, 2.55, 12.76], [3.22, 1.43, 14.1], [0.05, 0.08, 14.18], [4.69, 3.78, 15.78], [1.68, 5.14, 15.86], [3.05, 6.26, 17.2], [3.1, 0.0, 17.26], [6.15, 1.15, 17.31], [4.77, 2.27, 18.65], [1.6, 3.63, 18.73], [3.15, 7.33, 20.33], [0.13, 5.98, 20.42], [1.51, 4.86, 21.75], [4.64, 3.71, 21.81], [1.51, 2.55, 21.87], [0.11, 1.44, 23.19], [3.12, 0.06, 23.33], [1.59, 3.78, 24.87], [4.67, 5.18, 25.29], [6.22, 6.12, 26.52], [6.16, 14.58, 26.87], [3.04, 1.07, 26.39], [1.66, 2.23, 27.58], [4.71, 3.29, 28.01], [4.85, 11.29, 6.7], [1.73, 12.48, 6.76], [3.05, 13.66, 8.09], [3.13, 7.27, 8.33], [6.16, 8.54, 8.04], [4.8, 9.7, 9.44], [1.67, 10.98, 9.64], [3.15, 14.76, 11.19], [0.14, 13.37, 11.3], [1.51, 12.27, 12.65], [4.64, 11.12, 12.7], [1.51, 9.96, 12.76], [0.13, 8.85, 14.1], [3.15, 7.49, 14.18], [1.6, 11.2, 15.78], [4.77, 12.55, 15.86], [6.15, 13.67, 17.2], [0.0, 7.41, 17.26], [3.05, 8.57, 17.31], [1.68, 9.68, 18.65], [4.69, 11.04, 18.73], [0.05, 14.75, 20.33], [3.22, 13.39, 20.42], [4.6, 12.27, 21.75], [1.55, 11.12, 21.81], [4.6, 9.96, 21.87], [3.23, 8.84, 23.2], [0.04, 7.47, 23.45], [4.66, 11.27, 24.78], [1.61, 12.49, 25.05], [3.03, 13.62, 26.35], [3.22, 7.01, 27.62], [0.25, 8.3, 26.81], [4.95, 9.65, 27.42], [1.97, 10.93, 27.9], [1.5, 1.49, 50.95], [2.51, 14.45, 49.52], [0.43, 14.46, 48.09], [1.44, 1.49, 45.08], [2.45, 14.46, 43.65], [0.38, 14.46, 42.22], [1.44, 1.49, 39.19], [2.45, 14.46, 37.75], [0.38, 14.46, 36.32], [1.38, 1.47, 33.31], [2.38, 14.46, 31.85], [0.29, 14.45, 30.36], [1.5, 5.19, 50.95], [2.51, 3.34, 49.52], [0.43, 3.34, 48.09], [1.44, 5.2, 45.08], [2.45, 3.34, 43.65], [0.38, 3.34, 42.22], [1.44, 5.2, 39.19], [2.45, 3.34, 37.75], [0.38, 3.34, 36.32], [1.39, 5.2, 33.33], [2.41, 3.33, 31.94], [0.35, 3.34, 30.47], [4.59, 3.34, 50.95], [5.6, 1.48, 49.52], [3.53, 1.49, 48.09], [4.53, 3.34, 45.08], [5.54, 1.49, 43.65], [3.47, 1.49, 42.22], [4.53, 3.34, 39.19], [5.54, 1.49, 37.75], [3.47, 1.49, 36.32], [4.49, 3.35, 33.32], [5.47, 1.48, 31.9], [3.4, 1.5, 30.42], [1.5, 8.9, 50.95], [2.51, 7.04, 49.52], [0.43, 7.05, 48.09], [1.44, 8.9, 45.08], [2.45, 7.05, 43.65], [0.38, 7.05, 42.22], [1.44, 8.9, 39.19], [2.45, 7.05, 37.75], [0.38, 7.05, 36.32], [1.35, 8.88, 33.36], [2.36, 7.08, 31.9], [0.31, 7.07, 30.41], [4.59, 7.05, 50.95], [5.6, 5.19, 49.52], [3.53, 5.19, 48.09], [4.53, 7.05, 45.08], [5.54, 5.2, 43.65], [3.47, 5.2, 42.22], [4.53, 7.05, 39.19], [5.54, 5.2, 37.75], [3.47, 5.2, 36.32], [4.45, 7.03, 33.32], [5.51, 5.22, 31.9], [3.41, 5.19, 30.38], [1.5, 12.61, 50.95], [2.51, 10.75, 49.52], [0.43, 10.75, 48.09], [1.44, 12.61, 45.08], [2.45, 10.76, 43.65], [0.38, 10.76, 42.22], [1.44, 12.61, 39.19], [2.45, 10.76, 37.75], [0.38, 10.76, 36.32], [1.36, 12.64, 33.32], [2.37, 10.75, 31.98], [0.28, 10.74, 30.48], [4.59, 10.75, 50.95], [5.6, 8.89, 49.52], [3.53, 8.9, 48.09], [4.53, 10.76, 45.08], [5.54, 8.9, 43.65], [3.47, 8.9, 42.22], [4.53, 10.76, 39.19], [5.54, 8.9, 37.75], [3.47, 8.9, 36.32], [4.47, 10.76, 33.34], [5.46, 8.88, 31.93], [3.37, 8.93, 30.42], [4.59, 14.46, 50.95], [5.6, 12.6, 49.52], [3.53, 12.6, 48.09], [4.53, 14.46, 45.08], [5.54, 12.61, 43.65], [3.47, 12.61, 42.22], [4.53, 14.46, 39.19], [5.54, 12.61, 37.75], [3.47, 12.61, 36.32], [4.45, 14.46, 33.31], [5.46, 12.61, 31.9], [3.38, 12.57, 30.41]], "largest_force_eV_per_A": 0.07}, "notes_on_the_results": {"warnings": ["The slab of Ba₃P₄ carries a field, by which its levels are put 0.14 eV higher at the interface than in its middle. The values are less sure for that.", "The joined cell has next to no gap in r²SCAN, so the offsets depend on how the states there are filled.", "The joined cell has rearranged, moving an atom of Ba in Ba₃P₄ by 1.3 Å, and another search could end elsewhere."]}, "run_times": ["structure search with the learned potential PET-MAD and D3 (166 atoms): 120 s on 16 vCPUs (AMD EPYC).", "r²SCAN+rVV10 potentials and edges of a bulk crystal in our DFT code, 2 runs (3 to 14 atoms): 5 to 18 s each on 16 vCPUs (AMD EPYC, Intel Xeon).", "HSE06 band edges of a bulk crystal in our DFT code, 2 runs (3 to 14 atoms): 8 to 19 s each on 16 vCPUs (AMD EPYC).", "r²SCAN+rVV10 relaxation of a slab in our DFT code, 3 runs (70 to 166 atoms): 94 to 1,369 s each on 16 vCPUs (AMD EPYC, Intel Xeon).", "r²SCAN+rVV10 single point of a slab in our DFT code, 3 runs (70 to 166 atoms): 40 to 380 s each on 16 vCPUs (AMD EPYC, Intel Xeon)."]}